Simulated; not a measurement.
{"property": "segregation of a dopant, solute or vacancy to a planar fault", "host": "CdTe", "host_structure": "zinc-blende", "fault": "coherent twin boundary on (1 1 1)", "guest": "Se on a site of Te, neutral", "series": ["Guests on sites of Te at the coherent twin boundary on (1 1 1) in zinc-blende CdTe"], "definition": "A segregation energy is that of the cell with the guest at a site, less that with it at the reference, 9.0 Å from the fault's middle. A negative one means that the fault binds the guest. The twin is a rotated one, which keeps the crystal's polarity. The record is for this charge alone, which needn't be the stable one.", "method": "r²SCAN, with plane waves and PAW, in a fixed periodic cell of 240 sites, in which the faults lie 19 Å apart and the guest 16.1 Å from its images. The learned potential PET-MAD, which knows no charge, relaxed 20 starts, with the guest or its neighbours pushed off each site. r²SCAN relaxed every atom, from each ideal site, shaken and without symmetry. The plane waves faded out smoothly about a cutoff of 450 eV, with Gaussian smearing of 0.01 eV, and energies are taken to zero width. The k-mesh was 2×2×1, shifted off Γ. The DFT code's search for lower electronic states ran on each final structure, and included magnetic ones. HSE06 and PBEsol repeated the main sites as single points on r²SCAN's structures, at 300 and 300 eV. The structures were scaled by 0.990 for PBEsol, which brings the pure host to that functional's own volume. There is no spin–orbit coupling, and no vibration or temperature. Neighbours are listed out to 3.46 Å, or to 1.22 times the nearest one's distance if that is more.", "known_errors": "No segregation energy has been checked against a measurement. Wider or longer cells moved ten guests' energies by 0.003 eV (3%) on average, and at most by 0.019. A search with about three times the starts, and harder shakes, changed one of 32 cases drawn at random by over 0.01 eV: an interstitial H, by 0.08. None of those guests had a lone pair.", "segregation_energy_on_the_site_nearest_the_fault's_middle_eV": {"r2SCAN": -0.002, "HSE06": -0.003, "PBEsol": -0.002}, "agreement": "Every method is within 0.01 of zero.", "sites": [{"height_ang": 1.42, "segregation_energy_eV": {"r2SCAN": -0.002, "HSE06": -0.003, "PBEsol": -0.002}, "r2SCAN": {"without_the_guest": {"stacking": "hexagonal", "neighbours_ang": "4 Cd at 2.841", "bader_charge_e": -0.62}, "neighbours_ang": "4 Cd at 2.696", "move_off_the_site_ang": 0.0, "bader_charge_e": -0.82, "gap_on_a_mesh_that_misses_the_band_edges_eV": 1.76}}, {"height_ang": -2.37, "segregation_energy_eV": {"r2SCAN": 0.001, "HSE06": 0.001, "PBEsol": 0.002}, "r2SCAN": {"without_the_guest": {"stacking": "cubic", "neighbours_ang": "4 Cd at 2.841", "bader_charge_e": -0.62}, "neighbours_ang": "4 Cd at 2.697", "move_off_the_site_ang": 0.01, "bader_charge_e": -0.82, "gap_on_a_mesh_that_misses_the_band_edges_eV": 1.76}}, {"height_ang": 5.21, "segregation_energy_eV": {"r2SCAN": 0.0}, "r2SCAN": {"without_the_guest": {"stacking": "cubic", "neighbours_ang": "4 Cd at 2.840", "bader_charge_e": -0.62}, "neighbours_ang": "4 Cd at 2.695", "move_off_the_site_ang": 0.0, "bader_charge_e": -0.82, "gap_on_a_mesh_that_misses_the_band_edges_eV": 1.76}}, {"height_ang": -6.16, "segregation_energy_eV": {"r2SCAN": 0.0}, "r2SCAN": {"without_the_guest": {"stacking": "cubic", "neighbours_ang": "4 Cd at 2.840", "bader_charge_e": -0.62}, "neighbours_ang": "4 Cd at 2.695", "move_off_the_site_ang": 0.0, "bader_charge_e": -0.82, "gap_on_a_mesh_that_misses_the_band_edges_eV": 1.76}}, {"height_ang": 8.99, "role": "the reference", "stands_at_eV": 0.0, "r2SCAN": {"without_the_guest": {"stacking": "cubic", "neighbours_ang": "4 Cd at 2.840", "bader_charge_e": -0.62}, "neighbours_ang": "4 Cd at 2.696", "move_off_the_site_ang": 0.0, "bader_charge_e": -0.82, "gap_on_a_mesh_that_misses_the_band_edges_eV": 1.76}}], "change_in_the_fault's_energy_for_each_percent_of_those_sites_mJ_per_m2": {"about": "It's an estimate for dilute guests spread at random, with no segregation. One part sums the energies on the 3 atomic planes of Te nearest the fault, and is uncertain by about 0.1, from the reference alone. The other is from the fault's own stress, as each per cent changes the lattice by −0.066%, taken as alike along all axes.", "r2SCAN": 0.0, "its_parts": {"from_the_sites": 0.0, "from_the_lattice": -0.1}}, "relaxation_volume_at_the_reference_from_the_cell's_pressure_r2SCAN_ang3": -13.9, "clean_fault_r2SCAN": {"energy_mJ_per_m2": 4.6, "expansion_along_the_normal_ang": 0.01, "volume_for_each_site_ang3": 35.27}, "perfect_crystal_r2SCAN": {"space_group": "F-43m (216)", "unstrained_cell_to_which_the_indices_refer": {"a_ang": 6.558, "b_ang": 6.558, "c_ang": 6.558, "alpha": 90.0, "beta": 90.0, "gamma": 90.0}, "bulk_modulus_at_fixed_shape_and_sites_GPa": 40, "unstrained_gap_eV": 1.17}, "structures_r2SCAN": {"about": "The atoms are those nearest the guest, in Å from it, with z along the fault's normal.", "cell_ang": [[13.911, -8.031, 0.0], [0.0, 16.063, 0.0], [0.0, 0.0, 37.88]], "at_a_height_of_1.42_ang": ["Se 0.000 0.000 0.000", "Cd -2.201 1.272 0.893", "Cd 2.202 1.272 0.893", "Cd -0.001 -2.544 0.894", "Cd 0.000 0.002 -2.698", "Te 2.296 1.326 3.741", "Te 0.000 -2.651 3.742", "Te -2.297 1.326 3.741", "Te -0.001 -2.648 -3.751", "Te 2.295 1.327 -3.751", "Te -2.296 1.327 -3.750", "Te 4.594 -0.002 0.003", "Te -2.301 -3.977 0.003", "Te 2.299 -3.977 0.003", "Te -4.594 -0.001 0.003", "Te 2.294 3.981 0.003", "Te -2.296 3.981 0.003"], "at_the_reference": ["Se 0.000 0.000 0.000", "Cd 0.000 0.000 -2.694", "Cd 2.202 1.272 0.894", "Cd 0.000 -2.543 0.894", "Cd -2.202 1.272 0.894", "Te 2.297 1.326 3.742", "Te -2.297 1.326 3.742", "Te 0.000 -2.652 3.742", "Te 2.293 -1.324 -3.747", "Te 0.000 2.648 -3.747", "Te -2.294 -1.324 -3.747", "Te 2.298 3.979 0.001", "Te 4.595 0.001 0.001", "Te -2.297 -3.979 0.001", "Te 2.297 -3.979 0.001", "Te -4.595 0.001 0.001", "Te -2.298 3.979 0.001"]}, "run_times": ["r²SCAN relaxation of the perfect crystal, in the DFT code (2 atoms): 9 s on 8 vCPUs (AMD EPYC).", "r²SCAN relaxation of a fault, with single points of it and of the perfect crystal, in the DFT code (20 atoms): 92 s on 16 vCPUs (AMD EPYC).", "a search of a guest's sites and forms on the learned potential PET-MAD (240 atoms): 134 s on 16 vCPUs (AMD EPYC).", "r²SCAN runs of the wide cell without a guest, in the DFT code, 2 runs (240 atoms): 356 to 464 s each on 16 vCPUs (AMD EPYC, Intel Xeon).", "r²SCAN relaxation and single point of a guest at one site, in the DFT code, 5 runs (240 atoms): 43 to 45 s each on one H100.", "HSE06 single points on r²SCAN's structures, in the DFT code (240 atoms): 179 s on one H100.", "PBEsol search for the perfect crystal's volume, in the DFT code (2 atoms): 4 s on 8 vCPUs (AMD EPYC).", "PBEsol single points on r²SCAN's structures, in the DFT code, 3 runs (240 atoms): 539 to 608 s each on 16 vCPUs (Intel Xeon 6975P-C)."]}